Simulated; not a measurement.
{"subject": "a clean grain boundary", "material": "RhAl (CsCl type)", "boundary": "Σ27 (115)[1-10] symmetric tilt boundary", "method": "Plane-wave PAW DFT in our DFT code, at 0 K, without vibrations or spin–orbit coupling. The cell is a periodic bicrystal of 84 atoms, with two equivalent boundaries about 12 Å apart. r²SCAN relaxed its atoms (to 0.01 eV/Å, from a shaken start in place of the program's test for saddles) and its third vector, with the other two held at r²SCAN's bulk lattice. The boundary's energy is the bicrystal's excess over the perfect crystal, on the same k-points in the plane. The work of separation is the energy to part one boundary into two faces in the same repeat, so it has no plastic work and no larger reconstruction. The faces are as the cut leaves them, and may keep part of the boundary. r²SCAN relaxed the faces on a coarser mesh, and their energy is on the bicrystal's. The values in PBEsol and RPBE are single points on r²SCAN's structures, scaled evenly to each method's own bulk volume. The bicrystal's mesh has 72 k-points, a Gaussian smearing of 0.15 eV is extrapolated to none, and the smooth cutoff's middle is 450 eV in r²SCAN, 450 eV in PBEsol and 450 eV in RPBE. The search for lower electronic states was on for these energies.", "search": "Potentials only proposed the structures. 947 trials, many with annealing, varied the grains' slide and the boundary's number of atoms, in repeats of up to 2 coincidence cells, at the crystal's own composition. Most ran on the learned potential NEP89, and the learned potential PET-MAD ranked the best. The first two searches, which were independent, did not end on the same energy. r²SCAN relaxed 6 candidates, and this is the lowest that ended soundly, or the simplest within 0.003 J/m² plus 0.7% of it. The cut is the weakest that the potential found among 76 flat and wavy ones, with the two weakest compared in r²SCAN.", "lab_check": "Our energies of conducting compounds' boundaries have no lab check, as we found no usable measurement.", "our_tests": "These are of samples from all our crystals. Of 62 boundaries searched again, about three times as long and from other seeds, 4 fell by 3 to 5% in energy and no other by over 1%. In 30, grains 1.7 times as thick changed the energy by 1.3% on average (at most 6.5%), and the excess volume by 0.03 Å (10% of its mean). Relaxing 13 again, with no symmetry and the program's own tolerances and test for saddles, left 12 within 0.5%, while one grain of the other transformed. On six, VASP's r²SCAN was within 3% of our DFT code's in the work of separation, and in the energy within 4%, or 0.003 J/m² for a twin of 0.02.", "doubts": ["Its work of separation is an upper bound, as a larger repeat or a further search may find a weaker cut."], "geometry": {"relation": "The upper grain is the lower one turned by 180° about the boundary's normal.", "disorientation_deg": 31.6, "lower_grain's_directions": {"x": "[1-10]", "y": "[55-2]"}, "r²SCAN_lattice_constants_A": [2.979, 2.979, 2.979], "in_series": ["symmetric tilt about [1-10], at 31.6° (the tilt angle, which is 0° on (001))"]}, "boundary_energy_J_m2": {"r²SCAN": 1.469, "PBEsol": 1.426, "RPBE": 1.231}, "work_of_separation_J_m2": {"r²SCAN": 3.57, "PBEsol": 3.8, "RPBE": 2.97}, "agreement": "The methods agree on the sign of the boundary's energy, and span 16% of r²SCAN's value. The methods agree on the sign of the work of separation, and span 23% of r²SCAN's value.", "r²SCAN_form": {"about": "A bond joins unlike atoms within 3.22 Å, so any between like atoms go uncounted. An atom is disturbed if its nearest shells, of twelve or more atoms, lie, as a root mean square, over a tenth of the shortest bond from their places in either grain. A hole's radius is the distance from its middle to the nearest nucleus. Counts are for one boundary.", "excess_volume_A3_per_A2": 0.41, "repeat_in_coincidence_cells": 1, "repeat's_area_A2": 46.1, "the_boundary's_plane_is": "no mirror or glide plane", "disturbed_atoms_per_nm2": 36.9, "net_bonds_missing_per_nm2": 8.7, "bonds_cut_in_separation_per_nm2": 34.7, "shortest_distances_A": {"bicrystal": {"Al–Al": 2.6, "Al–Rh": 2.4, "Rh–Rh": 2.69}, "bulk": {"Al–Al": 2.98, "Al–Rh": 2.58, "Rh–Rh": 2.98}}, "roomiest_hole's_radius_A": {"bicrystal": 2.13, "bulk": 1.67}}, "r²SCAN_sites": {"about": "The 12 most disturbed of the boundary's unlike sites, and then the bulk's.", "columns": ["element", "height_over_the_boundary_A", "in_each_repeat", "bonds", "shortest_bond_A", "mean_bond_A", "voronoi_volume_A3", "bader_charge_e"], "rows": [["Rh", 0.76, 1, 7, 2.48, 2.52, 13.4, -2.76], ["Rh", -0.63, 1, 7, 2.4, 2.49, 12.6, -2.79], ["Al", -0.61, 1, 7, 2.52, 2.56, 13.9, 1.98], ["Al", 0.69, 1, 7, 2.43, 2.49, 12.8, 2.06], ["Al", 1.12, 1, 8, 2.49, 2.83, 16.8, 1.8], ["Al", 0.8, 1, 8, 2.56, 2.67, 14.4, 1.96], ["Rh", -1.28, 1, 8, 2.54, 2.76, 15.9, -1.58], ["Al", -0.92, 1, 8, 2.48, 2.75, 15.9, 1.88], ["Rh", -0.7, 1, 8, 2.54, 2.63, 14.0, -2.01], ["Rh", 1.22, 1, 8, 2.46, 2.69, 15.1, -1.57], ["Al", 2.08, 1, 7, 2.52, 2.57, 14.0, 2.05], ["Al", -1.88, 1, 7, 2.49, 2.56, 13.6, 2.1], ["Rh", "bulk", null, 8, 2.58, 2.58, 13.2, -2.15], ["Al", "bulk", null, 8, 2.58, 2.58, 13.2, 2.15]]}, "r²SCAN_other_forms": [{"repeat_in_coincidence_cells": 2, "boundary_energy_J_m2": 1.632, "excess_volume_A3_per_A2": 0.44}], "r²SCAN_structure": {"about": "The relaxed bicrystal, in Cartesian Å. One boundary lies at z = 12.45, and the other at about 0.", "cell": [[4.212, 0.0, 0.0], [-2.106, 10.944, 0.0], [0.0, 0.0, 24.901]], "atoms": ["Al 2.11 3.85 0.69", "Rh 2.11 10.39 0.76", "Al 0.00 6.02 0.80", "Al 2.11 7.93 1.12", "Rh 2.11 1.44 1.22", "Rh 0.00 3.48 2.03", "Al 0.00 9.90 2.08", "Rh 2.11 5.60 2.38", "Al 0.00 1.05 2.64", "Rh 0.00 7.52 2.90", "Al 2.11 3.03 3.32", "Rh 2.11 9.52 3.51", "Al 0.00 5.12 3.84", "Rh 2.11 0.61 4.12", "Al 2.11 7.13 4.37", "Rh 0.00 2.62 4.77", "Al 0.00 9.11 4.94", "Rh 2.11 4.68 5.27", "Al 0.00 0.19 5.53", "Rh 0.00 6.68 5.85", "Al 2.11 2.21 6.16", "Rh 2.11 8.71 6.38", "Al 0.00 4.23 6.73", "Rh 0.00 10.73 6.97", "Al 2.11 6.26 7.28", "Rh 0.00 1.81 7.59", "Al 0.00 8.30 7.82", "Rh 2.11 3.81 8.16", "Al 2.11 10.32 8.44", "Rh 0.00 5.80 8.73", "Al 2.11 1.42 9.07", "Rh 2.11 7.90 9.18", "Al 0.00 3.37 9.75", "Rh 0.00 9.89 9.84", "Al 2.11 5.31 10.17", "Rh 0.00 0.94 10.41", "Al 0.00 7.50 10.57", "Rh 2.11 2.97 11.17", "Al 2.11 9.51 11.53", "Rh 0.00 4.97 11.75", "Rh 2.11 7.05 11.82", "Al 2.11 0.52 11.84", "Al 0.00 7.10 13.14", "Rh 0.00 0.56 13.21", "Al 2.11 4.92 13.25", "Al 0.00 3.02 13.57", "Rh 0.00 9.50 13.67", "Rh 2.11 7.46 14.48", "Al 2.11 1.05 14.53", "Rh 0.00 5.35 14.83", "Al 2.11 9.89 15.09", "Rh 2.11 3.42 15.36", "Al 0.00 7.91 15.77", "Rh 0.00 1.43 15.96", "Al 2.11 5.82 16.29", "Rh 0.00 10.34 16.57", "Al 0.00 3.82 16.82", "Rh 2.11 8.32 17.22", "Al 2.11 1.83 17.39", "Rh 0.00 6.27 17.73", "Al 2.11 10.75 17.99", "Rh 2.11 4.27 18.31", "Al 0.00 8.73 18.61", "Rh 0.00 2.23 18.83", "Al 2.11 6.71 19.18", "Rh 2.11 0.21 19.42", "Al 0.00 4.69 19.74", "Rh 2.11 9.14 20.05", "Al 2.11 2.65 20.27", "Rh 0.00 7.13 20.61", "Al 0.00 0.62 20.89", "Rh 2.11 5.14 21.18", "Al 0.00 9.53 21.52", "Rh 0.00 3.05 21.63", "Al 2.11 7.57 22.20", "Rh 2.11 1.05 22.29", "Al 0.00 5.63 22.62", "Rh 2.11 10.00 22.87", "Al 2.11 3.44 23.02", "Rh 0.00 7.97 23.62", "Al 0.00 1.43 23.99", "Rh 2.11 5.98 24.20", "Rh 0.00 3.89 24.28", "Al 0.00 10.43 24.29"]}, "run_times": ["search for the boundary's low forms, on the learned potential NEP89 (in LAMMPS) and the learned potential PET-MAD, 4 runs: 317 to 505 s each on 16 vCPUs (AMD EPYC, Intel Xeon).", "r²SCAN relaxation of the bulk, in our DFT code (2 atoms): 17 s on 16 vCPUs (AMD EPYC).", "r²SCAN relaxation of one form of the boundary, with single points of it and of the perfect crystal, in our DFT code, 5 runs (80 to 88 atoms): 207 to 368 s each on 16 vCPUs (AMD EPYC).", "r²SCAN relaxation of one form of the boundary, with single points of it and of the perfect crystal, in our DFT code (172 atoms): 733 s on 32 vCPUs (Intel Xeon).", "r²SCAN single points of the bicrystal and the perfect crystal, in our DFT code (84 atoms): 698 s on 16 vCPUs (AMD EPYC).", "search for the weakest cut, on the learned potential PET-MAD (84 atoms): 42 s on 16 vCPUs (Intel Xeon).", "r²SCAN relaxation and single point of the cleaved cell, in our DFT code, 2 runs (84 atoms): 736 to 750 s each on 16 vCPUs (AMD EPYC).", "PBEsol relaxation of the bulk, in our DFT code (2 atoms): 13 s on 16 vCPUs (AMD EPYC).", "PBEsol single points of the bicrystal and the perfect crystal, in our DFT code (84 atoms): 287 s on 16 vCPUs (AMD EPYC).", "PBEsol single point of the cleaved cell, in our DFT code (84 atoms): 493 s on 16 vCPUs (AMD EPYC).", "RPBE relaxation of the bulk, in our DFT code (2 atoms): 14 s on 16 vCPUs (AMD EPYC).", "RPBE single points of the bicrystal and the perfect crystal, in our DFT code (84 atoms): 326 s on 16 vCPUs (AMD EPYC).", "RPBE single point of the cleaved cell, in our DFT code (84 atoms): 453 s on 16 vCPUs (AMD EPYC).", "r²SCAN single points of the bicrystal and the perfect crystal, in our DFT code (172 atoms): 1,291 s on 32 vCPUs (Intel Xeon)."]}